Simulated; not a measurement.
{"formula": "LaTi2Sn", "space_group": "Cmcm", "property": "magnetic ground state among collinear orders", "method": {"name": "r²SCAN", "program": "dft", "known_error": "On metals with no moment on V to Ni or in an f shell in our tests, it told rightly whether a magnet has a net moment or is an antiferromagnet in 4 of 7, gave moments to 7 of 18 that have no magnetic order, and made weak magnets' moments several times too large. Its competing phases and elements may have used any of our builds. Put on one zero, their energies agreed within 0.13 meV per atom in nine of ten, but about one magnetic run in fifty ended in another state."}, "notes": ["The moments are spins alone, and a site's is that within a sphere whose radius is about 0.4 of its atom's shortest bond.", "A label such as Ti1 counts that element's sites, in the structure's order.", "The values with spin–orbit coupling rest on a further run, with no atom moved and the spins started along c. All the others leave it out.", "r²SCAN can give a metal moments that are too large, or that the real one lacks, and can choose the wrong order."], "caution": "Some of these results are doubtful; see the notes after them.", "values": {"magnetic_order": "ferromagnetic", "kind_of_order_is_decided_in_this_method": false, "net_moment_μB_per_formula_unit": 0.85, "magnetisation_T": 0.1, "site_moments_μB": {"La": 0.24, "Ti1": -0.08, "Ti2": 0.19}, "spin_polarisation_at_fermi_level_percent": -38, "with_spin_orbit": {"sizes_of_spin_moments_μB": {"La": 0.24, "Ti": {"from": 0.1, "to": 0.2}}, "net_spin_moment_μB_per_formula_unit": 0.86}, "without_it_on_the_same_k_points": {"sizes_of_spin_moments_μB": {"La": 0.24, "Ti": {"from": 0.1, "to": 0.21}}, "net_spin_moment_μB_per_formula_unit": 0.86}, "list_of_orders": [{"order": "parallel spins", "energy_meV_per_magnetic_atom": 0}, {"order": "spins opposed in all of the Ti1–Ti1 pairs at 2.84 Å", "energy_meV_per_magnetic_atom": 0.1}, {"order": "no moments", "energy_meV_per_magnetic_atom": 45}]}, "structure": {"cell": {"a": 4.349, "b": 20.939, "c": 4.327}, "sites": [["La", "4c", 0, 0.19, 0.25], ["Ti", "4c", 0, 0.5438, 0.25], ["Ti", "4c", 0, 0.9574, 0.25], ["Sn", "4c", 0, 0.3615, 0.25]], "relaxed_in": "r²SCAN", "starting_structure": "a guess, made by putting other elements into a known structure and scaling its cell"}, "ground_state": {"method": "r²SCAN", "program": "dft", "energy_above_hull_meV_per_atom": 59}, "notes_on_the_results": {"notes": ["By their coarse meshes of k-points, the list's energies can be several meV off.", "The polarisation is averaged over about 0.1 eV, and is negative since it favours the minority spin.", "The crystal's relaxation moved far from the starting structure.", "The magnetic order is undecided, since the lowest states are too close to rank with confidence. One of them has opposed spins and no net moment, and the values are for another.", "This is the lowest state found from 19 collinear starts. The list's distances and energies, per magnetic atom, are from rougher runs with fewer k-points, on the structure relaxed from parallel spins. With the full k-points, and relaxed only where that promised a gain, the best other state lies 0.4 meV per magnetic atom higher. The atoms that count as magnetic here are all of the La and half of the Ti."]}}